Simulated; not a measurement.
{"reaction": "ZrF4 + Zn(C2H5)2 → Zr(C2H5)F3 + Zn(C2H5)F", "what": "Exchange of ligands in the gas: F on Zr changes places with C2H5 on the Zn of Zn(C2H5)2.", "about": "One reaction of two uncharged molecules in the gas. The first is a precursor for atomic layer or chemical vapour deposition, a fragment of one or the product of its earlier exchanges, and the other a co-reactant, etchant, by-product or radical that it may meet. Such reactions run where doses overlap, and are only analogues of those on a surface. The reaction was listed by rule, so the same pair may react faster in another way, and its molecules may never have been made. Each is taken as a monomer, though some, such as BH3 and many of Al's, dimerise. Formulas show which atoms are joined, and no multiple bonds.", "method": {"program": "PySCF 2.15.1, in Gaussian basis sets with density fitting. Elements beyond Kr have scalar-relativistic core potentials, and lighter ones no relativity.", "search": "The learned potential OrbMol-v2 searched each molecule's shapes, conformers and spins. It sought the path from random guesses with the bonds half made, and by drawing the free molecules together, and followed each saddle down on both sides. Isomers of one complex are taken to interconvert freely.", "structures": "The lowest few forms of each molecule and the lowest path's saddles were relaxed in ωB97X-D3(BJ), in def2-TZVP with def2-SVP on C and H. So were that path's intermediates, and the reactants' complex and the deepest one where the potential binds them by over 34 kJ/mol, in one whole spin. That functional also gave the harmonic vibrations (by finite differences), the dipoles, the Mayer bond orders and the Hirshfeld charges, whose free atoms are spherical, spin-restricted Hartree–Fock ones.", "energies": "Single points on those structures in def2-TZVPD, with no counterpoise correction. ωB97M-V is the main method, and each molecule has the spin that is lowest in it. Open shells are unrestricted, and so is a singlet saddle, pair's complex or molecule with a partly filled d shell, where ωB97X-D3(BJ) finds that lower. Those states were tested for stability only in that functional, from which the others start. The d⁰ molecules of Cr, Ru and Os were tested too, unless a doubt says otherwise, but are taken as open shells only where all four functionals prefer that by 8 kJ/mol or more, since exact exchange favours it. Other singlet molecules are restricted and untested. r²SCAN has no exact exchange, and usually puts barriers too low. Spin–orbit coupling is left out, but for the levels of free O, OH and halogen atoms, which are from separate first-order PBE0 runs in our DFT code.", "CCSD(T)": "On restricted Hartree–Fock orbitals with a frozen core, in def2-TZVPP, plus MP2's change on going to def2-QZVPP. It isn't extrapolated to a complete basis. Transition metals' outer s and p shells, and the d shells of Ga to Br and In to I, are correlated in these valence bases with no counterpoise correction, which overbinds their saddles and complexes (by up to 26 kJ/mol, or 39%, in a few tests in MP2).", "thermal_terms": "Ideal gases at 1 bar, of rigid rotors with unscaled harmonic vibrations, each in one conformer. The entropy of modes under about 100 cm⁻¹ is damped by Grimme's formula. All the methods share these terms.", "rates": "Transition-state theory from the free reactants over each saddle, with Eckart's tunnelling. That is in series with their meeting, as hard spheres 5 Å across, and with the products' parting, by detailed balance with such a meeting (or for a single product, with its falling apart at kT/h). They're forward rates, in the limit of high pressure, with any complex in a steady state. An error of 10 kJ/mol changes one eightfold at 300 °C. The shared entropies' error can be tenfold too, and isn't in the spread."}, "known_errors": ["Against measurements on small molecules, ωB97M-V missed three of our five marks. Its reaction enthalpies are off by 7 kJ/mol on average (8%) in 27 cases with no transition metal, which passed, and by 20 (24%) in 14 with one, which missed. Its 16 rates of abstraction are off threefold on average, which passed. Its 12 other rates are off twentyfold, and their changes between like cases by 106%, which missed. The worst are its only two of transition metals: Ti(NMe2)4 with NH3 is ten million times too slow, for no known reason, and Fe(CO)4 with H2, which changes spin, 20,000 times too fast. Its 20 activation energies are off by 7 kJ/mol (42%), which missed. In that order CCSD(T), which lacks that Ti case, is off by 6%, 16%, elevenfold, eightfold and 21%. Four more cases have no calculated rate. Nearly all the rates are of silanes and germanes, and none is of Mo, W, Ru, Rh or Ir, nor of an exchange between centres, a silylation, an addition to an oxo or a transfer of O.", "In 47 random cases with a rate, most of them small, a separate search from other random starts gave one over ten times higher in 1 (2%), by 300,000 times, and over ten times lower in 2.", "DFT refines only the potential's lowest saddle for a stage, unless that fails. "], "molecules": {"ZrF4": {"spin": "singlet", "reacting_bonds": ["Zr–F 1.90 Å, order 0.92"], "charges_e": ["Zr +1.06"], "dipole_D": 0.01, "symmetry_number": 12}, "Zn(C2H5)2": {"spin": "singlet", "reacting_bonds": ["Zn–C 1.96 Å, order 0.97"], "charges_e": ["Zn +0.48"], "dipole_D": 0.13, "symmetry_number": 2}, "Zr(C2H5)F3": {"spin": "singlet", "reacting_bonds": ["Zr–C 2.19 Å, order 0.98"], "charges_e": ["Zr +0.93"], "dipole_D": 1.43, "symmetry_number": 1}, "Zn(C2H5)F": {"spin": "singlet", "reacting_bonds": ["Zn–F 1.76 Å, order 0.79"], "charges_e": ["Zn +0.56"], "dipole_D": 2.9, "symmetry_number": 1}}, "reaction_enthalpy_at_298_K_kJ_mol": {"ωB97M-V": 102.6, "PW6B95-D3(BJ)": 98.7, "PBE0-D3(BJ)": 99.7, "r²SCAN-D4": 101.9, "CCSD(T)": 109.2, "range": "10.5 kJ/mol, 10% of their mean size", "signs": "agree"}, "of_which_zero_point_kJ_mol": -2.1, "reaction_entropy_at_298_K_J_mol_K": 21.8, "ωB97M-V_reaction_free_energy_at_1_bar_kJ_mol": {"100 °C": 94.6, "200 °C": 92.6, "300 °C": 90.7, "400 °C": 88.7}, "paths": [{"whole_spin": "singlet", "tries": 80, "path": "The lowest found. A lower one may exist.", "stages": [{"no_barrier": "On the potential the free products can fall together into the reactants' complex with no barrier. ωB97X-D3(BJ) single points at 19 places on that approach, from +2 to -150 kJ/mol over those molecules in their lowest spins, show none over 4 kJ/mol, though one between two of them wouldn't show, and that functional and basis tend to bind more than ωB97M-V does."}], "lowest_complexes_found": [{"what": "the reactants' complex", "enthalpy_over_the_free_reactants_at_298_K_kJ_mol": {"ωB97M-V": -19.6, "PW6B95-D3(BJ)": -22.3, "PBE0-D3(BJ)": -14.6, "r²SCAN-D4": -23.6, "range": "9.0 kJ/mol, 45% of their mean size", "signs": "agree"}, "entropy_at_298_K_J_mol_K": -158.3, "parting": ["Zr–F 1.93 Å, order 0.84", "Zn–C 2.00 Å, order 0.83"], "forming": ["Zr–C 2.69 Å, order 0.21", "Zn–F 2.73 Å, order 0.05"], "charge_on_the_first_reactants_atoms_e": -0.19}]}], "rates": {"no_saddle": "The methods enter only by the reaction's free energy, so their agreement says nothing of the rate's error.", "°C": [100, 200, 300, 400], "log10_rate_constant_cm3_per_molecule_and_s": {"ωB97M-V": [-22.8, -19.8, -17.7, -16.3], "PW6B95-D3(BJ)": [-22.3, -19.3, -17.4, -16.0], "PBE0-D3(BJ)": [-22.4, -19.4, -17.5, -16.1], "r²SCAN-D4": [-22.7, -19.7, -17.7, -16.3], "CCSD(T)": [-23.7, -20.5, -18.3, -16.8], "range": [1.4, 1.2, 0.9, 0.8]}, "ωB97M-V_log10_chance_per_collision": [-13.2, -10.2, -8.3, -6.9], "ωB97M-V_limited_at_300_°C_by": "the products' parting, so this is only a ceiling, and the need to line up can make the real rate far lower"}, "run_times": ["search over shapes, conformers and spins, with the learned potential OrbMol-v2, 4 runs (5 to 15 atoms): 17 to 30 s each on 4 vCPUs (AMD EPYC).", "ωB97X-D3(BJ) relaxations and vibrations, and single points in four functionals, in PySCF, 3 runs (5 to 15 atoms): 78 to 321 s each on 8 vCPUs (AMD EPYC, Intel Xeon).", "ωB97X-D3(BJ) relaxations and vibrations, and single points in four functionals, in PySCF (9 atoms): 162 s on 4 vCPUs (AMD EPYC).", "search for a reaction's path, with the learned potential OrbMol-v2 (20 atoms): 644 s on 16 vCPUs (AMD EPYC).", "ωB97X-D3(BJ) single points along a path, in PySCF (20 atoms): 408 s on 16 vCPUs (AMD EPYC).", "ωB97X-D3(BJ) relaxation of a complex, its vibrations, and single points in four functionals, in PySCF (20 atoms): 1,826 s on 16 vCPUs (AMD EPYC).", "CCSD(T) in a triple-zeta basis, and MP2 in that and a quadruple-zeta one, in PySCF, 2 runs (5 to 9 atoms): 151 to 430 s each on 8 vCPUs (AMD EPYC).", "CCSD(T) in a triple-zeta basis, and MP2 in that and a quadruple-zeta one, in PySCF, 2 runs (11 to 15 atoms): 1,202 to 1,568 s each on 16 vCPUs (AMD EPYC)."]}